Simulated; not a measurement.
{"material": "C2/c ZrMo₂O₈(001) on Cmc2₁ Sr₂Nb₂O₇(010)", "family": "junctions of semiconductors and insulators", "design": {"substrate": "Sr2Nb2O7", "film": "ZrMo2O8", "fit": 1}, "method": "One abrupt interface between two stoichiometric slabs in vacuum, at 0 K, with the film strained to the substrate. Indices are on the axes of each space group's standard setting. Each crystal was relaxed beforehand in r²SCAN+rVV10 in VASP. The learned potential PET-MAD ranked its faces and endings, and with D3 chose the arrangement, and but for magnetic metals and some other magnets set the film's thinning and inner displacements and each slab's far face, which DFT holds as they are. r²SCAN+rVV10 in our DFT code (PAW, 480 eV, dipole correction) relaxed up to 6 Å on each side of the interface, and the same atoms of each slab alone, for up to three pairs of endings. The values are those of the pair with the highest work of separation less the cost of its two cuts, which is the potential's less what the bare slabs gain in DFT. Band edges are those of the unstrained bulk crystals in HSE06, plus any spin–orbit shift from r²SCAN in VASP, lined up by the atoms' potentials in each slab's middle, and followed to the interface along any field there.", "check_against_measurements": {"summary": "The valence offsets were compared with published measurements on 103 pairs, whatever face was measured, and the conduction offsets on 40, many of them derived from measured gaps. They were 0.91 and 0.93 eV off (root mean square). Half of the valence offsets were within 0.38 eV, but 19 missed by over 1 eV, and the worst by 3.9 eV. Sorted afterwards, those with a face that is said to be made neutral by a partly filled plane, or with a warning of a field, did no better than predicting no change, and those with a gap of over 6 eV were about 1.2 eV off. The work and the dipole are unchecked. About a fifth of the library was added after this comparison: most of its magnets, ordered alloys and semimetals, every crystal of over 24 atoms, and those with Pr, Nd or a noble gas.", "properties": {"valence offset": {"bar": "missed, with a mean error in a change of 0.92 eV, against a bar of 0.35 and 1.76 for predicting no change", "least_change_taken_as_resolved": "0.95 eV"}, "conduction offset": {"bar": "missed, with a mean error in a change of 0.70 eV, against a bar of 0.35 and 1.42 for predicting no change", "least_change_taken_as_resolved": "0.95 eV"}}}, "known_limit": "Our DFT code often warns that a k-mesh, which is shifted off Γ, lacks the crystal's symmetry. For 107 bulk crystals with that warning, the HSE06 gaps were within 0.1 eV of VASP's. Its effect on the slabs is untested.", "warnings": ["Nothing tests how far the two crystals would react in time, or whether this interface could be grown. Other faces, endings or oxygen contents can give very different values."], "substrate": {"formula": "Sr2Nb2O7", "space_group": "Cmc2_1", "lattice_lengths_A": [3.961, 26.652, 5.713], "face": "(010)", "cells_in_the_ending": 1, "outer_planes_before_relaxing": "SrO, O at 0.4 Å, Nb at 1.4 Å, O at 1.7 Å", "on_the_relaxed_bare_face": "each element's outermost atom lies at a depth of 0.0 Å for O, 0.7 Å for Sr and 1.3 Å for Nb", "hse06_gap_eV": 4.05, "r2scan_rvv10_gap_without_spin_orbit_coupling_eV": 3.18, "spin_orbit_coupling_included": true, "bare_ionisation_energy_eV": 7.69, "bare_electron_affinity_eV": 3.64}, "film": {"formula": "ZrMo2O8", "space_group": "C2/c", "lattice_lengths_A": [11.479, 7.852, 7.46], "face": "(001)", "cells_in_the_ending": 1, "outer_planes_before_relaxing": "O₂, O₂ at 0.8 Å, ZrMo₂ at 1.2 Å, O₂ at 1.6 Å", "on_the_relaxed_bare_face": "each element's outermost atom lies at a depth of 0.0 Å for O, 1.2 Å for Zr and 1.2 Å for Mo", "note": "The lattice lengths are the unstrained crystal's, and the bare levels the strained film's.", "hse06_gap_eV": 4.33, "r2scan_rvv10_gap_without_spin_orbit_coupling_eV": 3.3, "spin_orbit_coupling_included": true, "bare_ionisation_energy_eV": 9.1, "bare_electron_affinity_eV": 4.77}, "fit": "1 cell of ZrMo₂O₈(001) on 2 of Sr₂Nb₂O₇(010), with [1-10] along [10-1], in 45.3 Å² and 154 atoms; the film is strained by +0.9% and −0.4% in the plane and +0.0% along its normal", "values": {"valence_offset_eV": -0.59, "conduction_offset_eV": -0.31, "work_of_separation_J_per_m2": 0.96, "shortest_distance_across_A": 2.06, "interface_dipole_eV": 0.83, "alignment": "staggered (type II), with the lower conduction edge in ZrMo₂O₈ and the higher valence edge in Sr₂Nb₂O₇"}, "standard_errors": {}, "definitions": {"valence_offset_eV": "The film's valence edge less the substrate's.", "conduction_offset_eV": "The film's conduction edge less the substrate's.", "work_of_separation_J_per_m2": "The energy to part the interface into two relaxed slabs, with the film still strained.", "shortest_distance_across_A": "The shortest distance between an atom of the substrate and one of the film.", "interface_dipole_eV": "How far joining raises the film's levels against the substrate's, from where a common vacuum level puts them."}, "search": ["the learned potential PET-MAD, with D3's dispersion, relaxed 32 placings, and has a work of separation of 0.94 J/m² for this one", "Sr₂Nb₂O₇ ends, before relaxing and in one cell of its face, in SrO, O at 0.4 Å, Nb at 1.4 Å, O at 1.7 Å", "ZrMo₂O₈ ends, before relaxing and in one cell of its face, in O₂, O₂ at 0.8 Å, ZrMo₂ at 1.2 Å, O₂ at 1.6 Å"], "other_endings": [], "bonding": "shortest distance across 2.06 Å (Mo–O, the film's atom first); contacts within 1.17 times their covalent radii and 0.7 Å of both atoms' shortest: Mo–O 2.2 per nm² at 2.06 Å, O–Sr 8.8 per nm² at 2.39–3.01 Å", "structure": {"cell_A": [[3.961, 5.713, 0.0], [-3.961, 5.713, 0.0], [0.0, 0.0, 57.6]], "symbols": "O Sr O Nb O O O Nb Sr O O O O Sr Nb O O O Nb O Sr O O Sr O Nb O O O Nb Sr O O O O Sr Nb O O O Nb O Sr O O Sr O Nb O O O Nb Sr O O O O Sr Nb O O O Nb O Sr O O Sr O Nb O O O Nb Sr O O O O Sr Nb O O O Nb O Sr O O O O O Mo Zr Mo O O O O O O O O Mo Zr Mo O O O O O O O O Mo Zr Mo O O O O O O O O Mo Zr Mo O O O O O O O O Mo Zr Mo O O O O O O O O Mo Zr Mo O O O O", "substrate_atoms": 88, "positions_from_the_learned_potential_A": [[0.0, 1.04, 6.61], [-1.98, 8.12, 7.3], [0.0, 3.89, 6.99], [0.0, 5.46, 7.88], [-1.98, 5.67, 8.26], [0.0, 1.75, 9.29], [0.0, 4.61, 9.83], [0.01, 2.88, 10.74], [-1.98, 5.73, 10.9], [1.98, 2.99, 10.98], [0.0, 1.42, 12.08], [-0.0, 4.28, 12.5], [-1.98, 5.86, 13.6], [1.98, 2.87, 13.67], [0.0, 0.01, 13.85], [0.0, 1.74, 14.76], [0.0, 4.56, 15.27], [1.98, 2.88, 16.32], [0.0, 2.69, 16.62], [0.0, 1.18, 17.63], [1.98, 5.35, 17.79], [-0.0, 9.61, 18.04], [-1.98, 6.76, 19.88], [-0.0, 2.5, 20.12], [1.98, 4.04, 20.28], [1.98, 5.55, 21.29], [0.0, 0.03, 21.59], [-1.98, 7.41, 22.64], [1.98, 4.6, 23.15], [1.98, 2.86, 24.06], [-0.0, 5.73, 24.24], [0.0, 3.0, 24.32], [-1.98, 7.14, 25.41], [1.98, 4.28, 25.83], [0.0, 5.86, 26.91], [0.01, 2.9, 27.06], [-1.97, 5.72, 27.17], [-2.0, 7.42, 28.15], [1.99, 4.57, 28.62], [-0.04, 8.62, 29.58], [-1.95, 8.35, 30.06], [-1.89, 6.82, 30.97], [-0.04, 5.29, 31.68], [2.16, 3.85, 31.54], [0.0, 6.76, 6.61], [1.98, 8.12, 7.3], [0.0, 9.6, 6.99], [0.0, 11.17, 7.88], [1.98, 5.67, 8.26], [0.0, 7.46, 9.29], [0.0, 10.32, 9.83], [0.01, 8.59, 10.74], [1.99, 5.73, 10.9], [-1.98, 2.99, 10.98], [-0.0, 7.14, 12.08], [-0.0, 9.99, 12.5], [1.98, 5.86, 13.6], [-1.98, 2.87, 13.67], [-0.0, 5.72, 13.85], [0.0, 7.45, 14.76], [-0.0, 10.27, 15.27], [-1.98, 2.88, 16.32], [-0.0, 8.4, 16.62], [-0.0, 6.89, 17.63], [-1.98, 5.35, 17.79], [-0.0, 3.9, 18.04], [1.98, 6.76, 19.88], [-0.0, 8.21, 20.12], [-1.98, 4.04, 20.28], [-1.98, 5.55, 21.29], [-0.0, 5.74, 21.59], [1.98, 7.41, 22.64], [-1.98, 4.6, 23.15], [-1.98, 2.86, 24.06], [-0.0, 0.02, 24.24], [0.0, 8.71, 24.32], [1.98, 7.14, 25.41], [-1.98, 4.28, 25.83], [-0.0, 0.14, 26.95], [-0.0, 8.59, 27.02], [1.97, 5.73, 27.19], [2.01, 7.46, 28.07], [-2.0, 4.52, 28.54], [0.04, 2.74, 29.77], [1.94, 8.36, 30.0], [1.81, 6.79, 30.86], [-0.0, 11.16, 30.33], [-2.06, 3.99, 31.21], [1.88, 3.74, 50.99], [-2.33, 6.49, 50.81], [0.34, 6.23, 50.09], [-0.95, 3.87, 50.18], [2.59, 4.82, 49.76], [0.52, 2.36, 49.75], [-1.19, 5.6, 49.73], [2.99, 6.6, 50.0], [0.16, 9.94, 49.39], [1.41, 4.04, 48.55], [-2.13, 7.03, 48.51], [-0.87, 5.22, 47.78], [-0.4, 2.5, 47.72], [0.8, 8.21, 47.16], [2.12, 5.83, 46.9], [-1.72, 6.72, 46.62], [0.62, 4.3, 46.57], [2.25, 7.57, 46.58], [-1.87, 8.46, 46.31], [-3.17, 6.1, 46.01], [-0.36, 6.03, 45.54], [-0.81, 3.28, 45.41], [1.82, 7.26, 44.64], [1.38, 4.5, 44.5], [0.17, 10.08, 44.05], [-1.14, 7.75, 43.67], [-1.25, 3.0, 43.49], [0.39, 6.28, 43.44], [-1.26, 9.5, 43.4], [-1.12, 4.74, 43.2], [0.17, 2.34, 42.89], [1.38, 8.01, 42.39], [1.83, 5.27, 42.25], [-0.8, 9.24, 41.48], [-0.36, 6.49, 41.35], [-3.12, 6.44, 40.85], [-1.82, 4.04, 40.54], [2.29, 5.0, 40.34], [0.64, 8.22, 40.29], [-1.7, 5.78, 40.25], [2.16, 6.75, 40.06], [0.85, 4.41, 39.71], [-0.36, 10.0, 39.23], [-0.81, 7.24, 39.1], [-2.14, 5.51, 38.33], [1.38, 8.47, 38.19], [0.19, 2.67, 37.7], [2.84, 6.02, 37.37], [-1.23, 6.96, 37.2], [0.37, 10.23, 37.15], [-1.26, 2.06, 37.1], [-1.1, 8.7, 36.88], [0.19, 6.32, 36.55], [-2.58, 6.32, 36.09], [-2.11, 3.55, 35.95], [-0.86, 1.78, 35.18], [-0.36, 10.43, 35.04], [1.19, 4.99, 33.85], [-1.77, 8.13, 33.91], [-1.69, 3.3, 34.03], [-3.25, 6.64, 34.08], [2.64, 4.15, 33.59], [-1.68, 5.08, 33.79], [0.78, 8.43, 33.41], [-0.34, 2.65, 33.02], [3.74, 5.5, 32.71]], "relaxed_positions_A": [[0.0, 1.04, 6.61], [-1.98, 8.12, 7.3], [0.0, 3.89, 6.99], [0.0, 5.46, 7.88], [-1.98, 5.67, 8.26], [0.0, 1.75, 9.29], [0.0, 4.61, 9.83], [0.01, 2.88, 10.74], [-1.98, 5.73, 10.9], [1.98, 2.99, 10.98], [0.0, 1.42, 12.08], [0.0, 4.28, 12.5], [-1.98, 5.86, 13.6], [1.98, 2.87, 13.67], [0.0, 0.01, 13.85], [0.0, 1.74, 14.76], [0.0, 4.56, 15.27], [1.98, 2.88, 16.32], [0.0, 2.69, 16.62], [0.0, 1.18, 17.63], [1.98, 5.35, 17.79], [0.0, 9.61, 18.04], [-1.98, 6.76, 19.88], [0.0, 2.5, 20.12], [1.98, 4.04, 20.28], [1.98, 5.55, 21.29], [0.0, 0.03, 21.59], [-1.98, 7.41, 22.64], [1.98, 4.6, 23.15], [1.98, 2.86, 24.06], [0.0, 5.73, 24.24], [0.0, 3.0, 24.32], [-1.98, 7.14, 25.41], [1.98, 4.28, 25.83], [0.0, 5.87, 26.91], [0.01, 2.89, 27.04], [-1.97, 5.72, 27.15], [-2.0, 7.42, 28.16], [1.98, 4.57, 28.61], [-0.04, 8.63, 29.57], [-1.96, 8.36, 30.03], [-1.91, 6.85, 30.98], [-0.04, 5.31, 31.61], [2.17, 3.87, 31.54], [0.0, 6.76, 6.61], [1.98, 8.12, 7.3], [0.0, 9.6, 6.99], [0.0, 11.17, 7.88], [1.98, 5.67, 8.26], [0.0, 7.46, 9.29], [0.0, 10.32, 9.83], [0.01, 8.59, 10.74], [1.99, 5.73, 10.9], [-1.98, 2.99, 10.98], [0.0, 7.14, 12.08], [0.0, 9.99, 12.5], [1.98, 5.86, 13.6], [-1.98, 2.87, 13.67], [0.0, 5.72, 13.85], [0.0, 7.45, 14.76], [0.0, 10.27, 15.27], [-1.98, 2.88, 16.32], [0.0, 8.4, 16.62], [0.0, 6.89, 17.63], [-1.98, 5.35, 17.79], [0.0, 3.9, 18.04], [1.98, 6.76, 19.88], [0.0, 8.21, 20.12], [-1.98, 4.04, 20.28], [-1.98, 5.55, 21.29], [0.0, 5.74, 21.59], [1.98, 7.41, 22.64], [-1.98, 4.6, 23.15], [-1.98, 2.86, 24.06], [0.0, 0.02, 24.24], [0.0, 8.71, 24.32], [1.98, 7.14, 25.41], [-1.98, 4.28, 25.83], [-0.0, 0.14, 26.95], [-0.0, 8.58, 27.01], [1.97, 5.73, 27.17], [2.01, 7.46, 28.08], [-2.0, 4.53, 28.53], [0.04, 2.77, 29.77], [1.94, 8.38, 29.99], [1.81, 6.8, 30.85], [-0.0, 11.18, 30.31], [-2.07, 4.01, 31.2], [1.89, 3.76, 50.94], [-2.33, 6.51, 50.76], [0.34, 6.24, 50.05], [-0.95, 3.88, 50.14], [2.59, 4.84, 49.71], [0.52, 2.37, 49.7], [-1.19, 5.61, 49.68], [2.99, 6.61, 49.96], [0.16, 9.95, 49.34], [1.41, 4.05, 48.5], [-2.12, 7.04, 48.46], [-0.87, 5.24, 47.73], [-0.4, 2.51, 47.67], [0.81, 8.22, 47.11], [2.12, 5.84, 46.86], [-1.72, 6.73, 46.57], [0.63, 4.31, 46.52], [2.25, 7.58, 46.53], [-1.86, 8.47, 46.27], [-3.16, 6.11, 45.97], [-0.36, 6.05, 45.49], [-0.81, 3.29, 45.36], [1.82, 7.27, 44.59], [1.38, 4.52, 44.45], [0.18, 10.1, 44.0], [-1.14, 7.76, 43.63], [-1.25, 3.02, 43.45], [0.39, 6.29, 43.39], [-1.26, 9.52, 43.35], [-1.12, 4.76, 43.15], [0.18, 2.35, 42.85], [1.38, 8.02, 42.34], [1.84, 5.28, 42.21], [-0.8, 9.26, 41.44], [-0.36, 6.5, 41.3], [-3.12, 6.46, 40.8], [-1.82, 4.05, 40.49], [2.29, 5.01, 40.29], [0.64, 8.24, 40.24], [-1.69, 5.8, 40.2], [2.16, 6.76, 40.01], [0.85, 4.43, 39.66], [-0.36, 10.01, 39.18], [-0.81, 7.26, 39.05], [-2.14, 5.52, 38.29], [1.38, 8.48, 38.15], [0.2, 2.69, 37.65], [2.86, 6.04, 37.34], [-1.22, 6.97, 37.15], [0.36, 10.24, 37.08], [-1.25, 2.08, 37.05], [-1.09, 8.71, 36.84], [0.2, 6.32, 36.53], [-2.57, 6.33, 36.04], [-2.1, 3.58, 35.92], [-0.85, 1.79, 35.15], [-0.36, 10.45, 35.01], [1.17, 5.0, 33.81], [-1.78, 8.14, 33.89], [-1.69, 3.31, 33.98], [-3.24, 6.64, 34.03], [2.63, 4.16, 33.53], [-1.67, 5.09, 33.74], [0.78, 8.44, 33.38], [-0.35, 2.65, 32.98], [3.74, 5.52, 32.68]], "largest_force_eV_per_A": 0.046}, "run_times": ["structure search with the learned potential PET-MAD and D3 (154 atoms): 329 s on 16 vCPUs (AMD EPYC).", "r²SCAN+rVV10 potentials and edges of a bulk crystal in our DFT code, 2 runs (22 atoms): 8 to 9 s each on 16 vCPUs (AMD EPYC).", "HSE06 band edges of a bulk crystal in our DFT code, 2 runs (22 atoms): 18 to 20 s each on 60 vCPUs (AMD EPYC).", "r²SCAN+rVV10 relaxation of a slab in our DFT code, 3 runs (66 to 154 atoms): 94 to 843 s each on 16 vCPUs (AMD EPYC, Intel Xeon).", "r²SCAN+rVV10 single point of a slab in our DFT code, 3 runs (66 to 154 atoms): 54 to 265 s each on 16 vCPUs (AMD EPYC)."]}